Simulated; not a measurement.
{"material": "R-3m GaGeTe(0001) on P4₃2₁2 Cu₂S(102)", "family": "junctions of semiconductors and insulators", "design": {"substrate": "Cu2S", "film": "GaGeTe", "fit": 1}, "method": "One abrupt interface between two stoichiometric slabs in vacuum, at 0 K, with the film strained to the substrate. Each crystal was relaxed beforehand in r²SCAN+rVV10 in VASP. The learned potential PET-MAD ranked its faces and endings, and with D3 chose the arrangement, and but for a ferromagnet set the film's thinning and inner displacements and each slab's far face, which DFT holds as they are. r²SCAN+rVV10 in our DFT code (PAW, 480 eV, dipole correction) relaxed up to 6 Å on each side of the interface, and the same atoms of each slab alone, for up to three pairs of endings. The values are those of the pair with the highest work of separation less what its two cuts cost in the potential. Band edges are those of the unstrained bulk crystals in HSE06, plus any spin–orbit shift from r²SCAN in VASP, lined up by the atoms' potentials in each slab's middle, and followed to the interface along any field there.", "check_against_measurements": {"summary": "The valence offsets were compared with published measurements on 103 pairs, whatever face was measured, and the conduction offsets on 40, many of them derived from measured gaps. They were 0.91 and 0.93 eV off (root mean square). Half of the valence offsets were within 0.38 eV, but 19 missed by over 1 eV, and the worst by 3.9 eV. Sorted afterwards, those with a face that is said to be made neutral by a partly filled plane, or with a warning of a field, did no better than predicting no change, and those with a gap of over 6 eV were about 1.2 eV off. The work and the dipole are unchecked. About a fifth of the library was added after this comparison: most of its magnets, ordered alloys and semimetals, every crystal of over 24 atoms, and those with Pr, Nd or a noble gas.", "properties": {"valence offset": {"bar": "missed, with a mean error in a change of 0.92 eV, against a bar of 0.35 and 1.76 for predicting no change", "least_change_taken_as_resolved": "0.95 eV"}, "conduction offset": {"bar": "missed, with a mean error in a change of 0.70 eV, against a bar of 0.35 and 1.42 for predicting no change", "least_change_taken_as_resolved": "0.95 eV"}}}, "known_limit": "Our DFT code often warns that a k-mesh, which is shifted off Γ, lacks the crystal's symmetry. For 107 bulk crystals with that warning, the HSE06 gaps were within 0.1 eV of VASP's. Its effect on the slabs is untested.", "warnings": ["Spin–orbit coupling may close or invert GaGeTe's gap, which these edges don't allow for, so they may be out by a few tenths of an eV.", "Nothing tests whether the two crystals would react, or whether this interface could be grown. Other faces, endings or oxygen contents can give very different values."], "substrate": {"formula": "Cu2S", "space_group": "P4_32_12", "lattice_lengths_A": [3.968, 3.968, 11.116], "face": "(102)", "cells_in_the_ending": 1, "outer_planes_before_relaxing": "Cu₃, Cu₂S₄ at 1.1 Å, Cu₃ at 2.2 Å", "hse06_gap_eV": 1.32, "spin_orbit_coupling_included": true, "bare_ionisation_energy_eV": 5.59, "bare_electron_affinity_eV": 4.27}, "film": {"formula": "GaGeTe", "space_group": "R-3m", "lattice_lengths_A": [4.054, 4.054, 35.182], "face": "(0001)", "cells_in_the_ending": 1, "outer_planes_before_relaxing": "Te, Ga at 1.3 Å", "hse06_gap_eV": 0.8, "spin_orbit_coupling_included": true, "bare_ionisation_energy_eV": 4.53, "bare_electron_affinity_eV": 3.73}, "fit": "4 cells of GaGeTe(0001) on 1 of Cu₂S(102), with [1-210] along [010], in 54.2 Å² and 132 atoms; the film is strained by −2.1% and −2.7% in the plane and +1.3% along its normal", "values": {"valence_offset_eV": 0.12, "conduction_offset_eV": -0.4, "work_of_separation_J_per_m2": 0.43, "shortest_distance_across_A": 2.65, "interface_dipole_eV": -0.94, "alignment": "between types I and II, as the two valence edges are nearly level"}, "standard_errors": {}, "definitions": {"valence_offset_eV": "The film's valence edge less the substrate's.", "conduction_offset_eV": "The film's conduction edge less the substrate's.", "work_of_separation_J_per_m2": "The energy to part the interface into two relaxed slabs, with the film still strained.", "shortest_distance_across_A": "The shortest distance between an atom of the substrate and one of the film.", "interface_dipole_eV": "How far joining raises the film's levels against the substrate's, from where a common vacuum level puts them."}, "search": ["the learned potential PET-MAD, with D3's dispersion, relaxed 32 placings, and has a work of separation of 0.51 J/m² for this one", "Cu₂S ends, before relaxing and in one cell of its face, in Cu₃, Cu₂S₄ at 1.1 Å, Cu₃ at 2.2 Å", "GaGeTe ends, before relaxing and in one cell of its face, in Te, Ga at 1.3 Å"], "other_endings": [], "bonding": "shortest distance across 2.65 Å (Te–Cu, the film's atom first); contacts within 1.17 times their covalent radii and 0.7 Å of both atoms' shortest: Te–Cu 5.5 per nm² at 2.65–2.71 Å", "structure": {"cell_A": [[3.968, 0.0, 0.0], [0.0, 13.659, 0.0], [0.0, 0.0, 57.6]], "symbols": "Cu Cu Cu S S Cu Cu S S Cu Cu Cu Cu Cu Cu S S Cu Cu S S Cu Cu Cu Cu Cu Cu S S Cu Cu S S Cu Cu Cu Cu Cu Cu S S Cu Cu S S Cu Cu Cu Cu Cu Cu S S Cu Cu S S Cu Cu Cu Cu Cu Cu S S Cu Cu S S Cu Cu Cu Cu Cu Cu S S Cu Cu S S Cu Cu Cu Te Ga Ge Ge Ga Te Te Ga Ge Ge Ga Te Te Ga Ge Ge Ga Te Te Ga Ge Ge Ga Te Te Ga Ge Ge Ga Te Te Ga Ge Ge Ga Te Te Ga Ge Ge Ga Te Te Ga Ge Ge Ga Te", "substrate_atoms": 84, "positions_from_the_learned_potential_A": [[1.91, 0.83, 7.32], [2.11, 7.95, 7.53], [3.94, 3.97, 7.93], [3.9, 13.42, 7.16], [1.58, 10.09, 7.41], [3.54, 11.16, 7.56], [1.98, 5.47, 7.96], [1.96, 3.07, 7.74], [3.94, 6.67, 7.56], [1.17, 12.66, 8.88], [0.18, 8.63, 8.9], [3.83, 1.24, 8.89], [1.45, 3.65, 10.0], [2.12, 10.28, 9.58], [0.12, 5.94, 9.75], [0.01, 2.07, 10.95], [2.02, 12.26, 10.88], [0.05, 13.42, 11.04], [1.52, 7.88, 10.99], [2.1, 5.65, 10.93], [3.56, 9.07, 11.02], [1.98, 1.76, 11.99], [0.65, 10.86, 12.0], [3.32, 4.04, 12.01], [1.33, 5.94, 13.07], [2.64, 12.78, 13.08], [3.96, 8.22, 13.09], [0.01, 4.43, 14.14], [1.97, 1.01, 14.14], [0.01, 2.15, 14.15], [1.99, 10.14, 14.16], [1.99, 7.86, 14.16], [3.96, 11.27, 14.16], [1.98, 4.06, 15.22], [0.65, 13.17, 15.23], [3.32, 6.34, 15.24], [1.33, 8.25, 16.3], [2.64, 1.43, 16.31], [3.96, 10.53, 16.32], [0.01, 6.74, 17.37], [1.97, 3.32, 17.37], [0.01, 4.46, 17.38], [1.99, 12.44, 17.39], [1.99, 10.16, 17.39], [3.96, 13.58, 17.39], [1.98, 6.37, 18.45], [0.65, 1.81, 18.46], [3.32, 8.65, 18.47], [1.33, 10.56, 19.53], [2.64, 3.73, 19.54], [3.96, 12.83, 19.55], [0.01, 9.04, 20.6], [1.97, 5.63, 20.6], [0.01, 6.76, 20.61], [1.99, 1.09, 20.62], [1.99, 12.47, 20.62], [3.96, 2.22, 20.62], [1.98, 8.68, 21.68], [0.65, 4.12, 21.69], [3.32, 10.95, 21.7], [1.33, 12.86, 22.76], [2.64, 6.04, 22.77], [3.96, 1.48, 22.78], [0.15, 11.22, 23.81], [1.62, 7.83, 23.78], [3.57, 8.98, 23.71], [1.99, 3.44, 23.82], [1.98, 1.13, 23.85], [3.95, 4.55, 23.86], [2.13, 10.9, 24.9], [0.11, 6.49, 25.06], [3.38, 13.19, 24.68], [1.27, 1.97, 25.83], [2.33, 8.32, 25.89], [3.45, 3.96, 26.01], [0.06, 0.17, 26.85], [1.97, 10.33, 27.08], [3.96, 11.55, 26.75], [1.86, 5.91, 27.01], [1.56, 3.66, 27.27], [3.81, 6.98, 27.22], [2.04, 13.2, 27.64], [0.07, 9.18, 27.62], [3.11, 2.05, 27.66], [3.82, 6.98, 50.44], [1.83, 8.11, 49.14], [1.83, 8.11, 46.72], [3.81, 9.24, 45.86], [3.81, 9.24, 43.45], [1.83, 10.38, 42.14], [3.81, 9.25, 38.54], [1.83, 10.39, 37.24], [1.83, 10.39, 34.82], [1.83, 8.1, 33.97], [1.84, 8.06, 31.56], [3.84, 9.23, 30.29], [1.83, 10.39, 50.44], [3.82, 11.53, 49.14], [3.81, 11.53, 46.72], [1.83, 12.66, 45.86], [1.83, 12.66, 43.45], [3.81, 0.13, 42.14], [1.83, 12.67, 38.54], [3.81, 0.14, 37.24], [3.81, 0.14, 34.82], [3.81, 11.53, 33.96], [3.83, 11.52, 31.54], [1.85, 12.67, 30.23], [3.82, 0.15, 50.44], [1.83, 1.28, 49.14], [1.83, 1.28, 46.72], [3.81, 2.42, 45.86], [3.81, 2.41, 43.45], [1.83, 3.55, 42.14], [3.81, 2.42, 38.54], [1.83, 3.56, 37.24], [1.83, 3.56, 34.82], [1.82, 1.28, 33.97], [1.82, 1.28, 31.56], [3.79, 2.4, 30.25], [1.83, 3.56, 50.44], [3.82, 4.7, 49.14], [3.81, 4.7, 46.72], [1.83, 5.83, 45.86], [1.83, 5.83, 43.45], [3.81, 6.96, 42.14], [1.83, 5.84, 38.54], [3.81, 6.97, 37.24], [3.81, 6.97, 34.82], [3.81, 4.69, 33.96], [3.8, 4.72, 31.53], [1.82, 5.82, 30.21]], "relaxed_positions_A": [[1.91, 0.83, 7.32], [2.11, 7.95, 7.53], [3.94, 3.97, 7.93], [3.9, 13.42, 7.16], [1.58, 10.09, 7.41], [3.54, 11.16, 7.56], [1.98, 5.47, 7.96], [1.96, 3.07, 7.74], [3.94, 6.67, 7.56], [1.17, 12.66, 8.88], [0.18, 8.63, 8.9], [3.83, 1.24, 8.89], [1.45, 3.65, 10.0], [2.12, 10.28, 9.58], [0.12, 5.94, 9.75], [0.01, 2.07, 10.95], [2.02, 12.26, 10.88], [0.05, 13.42, 11.04], [1.52, 7.88, 10.99], [2.1, 5.65, 10.93], [3.56, 9.07, 11.02], [1.98, 1.76, 11.99], [0.65, 10.86, 12.0], [3.32, 4.04, 12.01], [1.33, 5.94, 13.07], [2.64, 12.78, 13.08], [3.96, 8.22, 13.09], [0.01, 4.43, 14.14], [1.97, 1.01, 14.14], [0.01, 2.15, 14.15], [1.99, 10.14, 14.16], [1.99, 7.86, 14.16], [3.96, 11.27, 14.16], [1.98, 4.06, 15.22], [0.65, 13.17, 15.23], [3.32, 6.34, 15.24], [1.33, 8.25, 16.3], [2.64, 1.43, 16.31], [3.96, 10.53, 16.32], [0.01, 6.74, 17.37], [1.97, 3.32, 17.37], [0.01, 4.46, 17.38], [1.99, 12.44, 17.39], [1.99, 10.16, 17.39], [3.96, 13.58, 17.39], [1.98, 6.37, 18.45], [0.65, 1.81, 18.46], [3.32, 8.65, 18.47], [1.33, 10.56, 19.53], [2.64, 3.73, 19.54], [3.96, 12.83, 19.55], [0.01, 9.04, 20.6], [1.97, 5.63, 20.6], [0.01, 6.76, 20.61], [1.99, 1.09, 20.62], [1.99, 12.47, 20.62], [3.96, 2.22, 20.62], [1.98, 8.68, 21.68], [0.65, 4.12, 21.69], [3.32, 10.95, 21.7], [1.33, 12.86, 22.76], [2.64, 6.04, 22.77], [3.96, 1.48, 22.78], [0.15, 11.22, 23.81], [1.62, 7.83, 23.77], [3.57, 8.97, 23.71], [1.98, 3.45, 23.83], [1.98, 1.13, 23.85], [3.94, 4.55, 23.87], [2.14, 10.87, 24.9], [0.12, 6.49, 25.07], [3.36, 13.17, 24.68], [1.3, 1.99, 25.84], [2.35, 8.31, 25.89], [3.46, 3.95, 26.02], [0.07, 0.16, 26.83], [1.96, 10.33, 27.08], [3.93, 11.55, 26.82], [1.87, 5.89, 26.93], [1.57, 3.66, 27.29], [3.82, 6.96, 27.23], [2.04, 13.19, 27.65], [0.08, 9.16, 27.65], [3.14, 2.05, 27.66], [3.82, 6.97, 50.46], [1.83, 8.11, 49.15], [1.83, 8.11, 46.73], [3.81, 9.24, 45.88], [3.82, 9.24, 43.46], [1.83, 10.37, 42.16], [3.81, 9.25, 38.56], [1.83, 10.38, 37.25], [1.83, 10.38, 34.83], [1.83, 8.1, 34.0], [1.84, 8.07, 31.58], [3.83, 9.23, 30.3], [1.83, 10.39, 50.46], [3.82, 11.52, 49.15], [3.81, 11.52, 46.73], [1.83, 12.66, 45.88], [1.83, 12.65, 43.46], [3.82, 0.13, 42.16], [1.83, 12.66, 38.56], [3.81, 0.14, 37.25], [3.81, 0.14, 34.83], [3.81, 11.52, 33.99], [3.83, 11.53, 31.56], [1.85, 12.67, 30.24], [3.82, 0.14, 50.46], [1.83, 1.28, 49.15], [1.83, 1.28, 46.73], [3.81, 2.41, 45.88], [3.82, 2.41, 43.46], [1.83, 3.54, 42.16], [3.81, 2.42, 38.56], [1.83, 3.55, 37.25], [1.83, 3.55, 34.83], [1.82, 1.27, 34.0], [1.81, 1.29, 31.57], [3.78, 2.4, 30.26], [1.83, 3.56, 50.46], [3.82, 4.69, 49.15], [3.81, 4.69, 46.73], [1.83, 5.83, 45.88], [1.83, 5.82, 43.46], [3.82, 6.96, 42.16], [1.83, 5.83, 38.56], [3.81, 6.97, 37.25], [3.81, 6.97, 34.83], [3.81, 4.68, 33.99], [3.81, 4.72, 31.56], [1.82, 5.82, 30.25]], "largest_force_eV_per_A": 0.023}, "run_times": ["structure search with the learned potential PET-MAD and D3 (132 atoms): 261 s on 16 vCPUs (AMD EPYC).", "r²SCAN+rVV10 potentials and edges of a bulk crystal in our DFT code, 2 runs (6 to 12 atoms): 5 to 11 s each on 16 vCPUs (AMD EPYC, Intel Xeon).", "HSE06 band edges of a bulk crystal in our DFT code, 2 runs (6 to 12 atoms): 13 to 15 s each on 16 vCPUs (AMD EPYC).", "r²SCAN+rVV10 relaxation of a slab in our DFT code, 3 runs (48 to 132 atoms): 53 to 333 s each on 16 vCPUs (AMD EPYC).", "r²SCAN+rVV10 single point of a slab in our DFT code, 3 runs (48 to 132 atoms): 55 to 282 s each on 16 vCPUs (AMD EPYC)."]}